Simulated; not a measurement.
{"series": "On surfaces of ZrF₄, a metal atom takes 1 py", "what_changes": "the face or the site", "about": "These values are gathered from the members' own records, and the series may have further members that aren't given here. A pair of members is compared in the methods that have both. The methods disagree on it if two put it in opposite orders, each by more than any stated margin, and it's otherwise too close to tell if one is within that margin. Signs are counted likewise. A percentage is null where the mean size is within the margin. Agreement between methods doesn't show that they're right.", "quantities": [{"quantity": "the energy to take up the last ligand, in eV", "methods_and_checks": ["A model of a step in thermal atomic layer etching. Materials and reagents are varied systematically, so this pair needn't be a known or workable etch. Each value is the energy of its equation's right side less the left, so a large positive one is a very unfavourable step. What isn't in square brackets is a gas. Each gas is the one written molecule, though some would condense or form dimers, as those of Al and Ga do strongly. Plane-wave PAW DFT, with no zero-point terms. Learned potentials proposed the structures, r²SCAN+rVV10 converged them, and any other method is a single point on those. RPBE has no dispersion term, so can put a state that dispersion binds, as it does a large adsorbed molecule, far too high. This sort of step hasn't been checked against measurements on surfaces. With two or more ligands on the atom, one search alone can miss a far lower form. "], "members": [{"member": "amorphous ZrF₄", "note": "[surface] + pyridine → [Zr with 1 py]. py is pyridine. Its own record lists a doubt.", "r²SCAN+rVV10": -1.63, "HSE06-D3(BJ)": -1.52, "rev-vdW-DF2": -1.39, "RPBE": -0.42, "ωB97M-V": -1.6}, {"member": "β-ZrF₄(-111)", "note": "[surface] + pyridine → [Zr with 1 py]. py is pyridine. By a learned potential, the surface with 1 py on its Zr atom is metastable by about 0.2 eV.", "r²SCAN+rVV10": -1.3, "HSE06-D3(BJ)": -1.23, "rev-vdW-DF2": -1.12, "RPBE": -0.34, "ωB97M-V": -1.26}, {"member": "β-ZrF₄(100)", "note": "[surface] + pyridine → [Zr with 1 py]. py is pyridine.", "r²SCAN+rVV10": -1.79, "HSE06-D3(BJ)": -1.7, "rev-vdW-DF2": -1.54, "RPBE": -0.45, "ωB97M-V": -1.8}, {"member": "β-ZrF₄(100) with one added ZrF₄ unit", "note": "[surface] + pyridine → [Zr with 1 py]. It starts from a rebuilt surface, 0.06 eV below the prepared one in r²SCAN+rVV10, in which the Zr atom has 6 F as neighbours. HSE06-D3(BJ), rev-vdW-DF2 and above all RPBE put the prepared surface below the rebuilt one, which shifts their values wherever only one side is rebuilt. With 1 py, 1 of the surface's own F has gone to a new site, and that state's energy includes this, on which the methods can differ much. py is pyridine.", "r²SCAN+rVV10": -1.63, "HSE06-D3(BJ)": -1.87, "rev-vdW-DF2": -1.77, "ωB97M-V": -1.64}]}, {"quantity": "the energy for the atom to leave with its ligands, in eV", "methods_and_checks": ["A model of a step in thermal atomic layer etching. Materials and reagents are varied systematically, so this pair needn't be a known or workable etch. Each value is the energy of its equation's right side less the left, so a large positive one is a very unfavourable step. What isn't in square brackets is a gas. Each gas is the one written molecule, though some would condense or form dimers, as those of Al and Ga do strongly. Plane-wave PAW DFT, with no zero-point terms. Learned potentials proposed the structures, r²SCAN+rVV10 converged them, and any other method is a single point on those. RPBE has no dispersion term, so can put a state that dispersion binds, as it does a large adsorbed molecule, far too high. This sort of step hasn't been checked against measurements on surfaces. With two or more ligands on the atom, one search alone can miss a far lower form. "], "members": [{"member": "amorphous ZrF₄", "note": "[Zr with 1 py] → [vacancy] + ZrF₄(py). Its own record lists a doubt.", "r²SCAN+rVV10": 3.47, "HSE06-D3(BJ)": 3.19, "rev-vdW-DF2": 2.78, "ωB97M-V": 3.45}, {"member": "β-ZrF₄(-111)", "note": "[Zr with 1 py] → [vacancy] + ZrF₄(py). By a learned potential, the surface with 1 py on its Zr atom is metastable by about 0.2 eV.", "r²SCAN+rVV10": 2.91, "HSE06-D3(BJ)": 2.58, "rev-vdW-DF2": 2.14, "RPBE": 0.22, "ωB97M-V": 2.88}, {"member": "β-ZrF₄(100)", "note": "[Zr with 1 py] → [vacancy] + ZrF₄(py).", "r²SCAN+rVV10": 4.11, "HSE06-D3(BJ)": 3.74, "rev-vdW-DF2": 3.1, "RPBE": 0.45, "ωB97M-V": 4.16}, {"member": "β-ZrF₄(100) with one added ZrF₄ unit", "note": "[Zr with 1 py] → [vacancy] + ZrF₄(py). It starts from a rebuilt surface, 0.06 eV below the prepared one in r²SCAN+rVV10, in which the Zr atom has 6 F as neighbours. HSE06-D3(BJ), rev-vdW-DF2 and above all RPBE put the prepared surface below the rebuilt one, which shifts their values wherever only one side is rebuilt. With 1 py, 1 of the surface's own F has gone to a new site, and that state's energy includes this, on which the methods can differ much.", "r²SCAN+rVV10": 2.6, "HSE06-D3(BJ)": 2.35, "rev-vdW-DF2": 1.98, "RPBE": 0.2, "ωB97M-V": 2.63}]}, {"quantity": "the energy of the whole removal from this site, in eV", "methods_and_checks": ["A model of a step in thermal atomic layer etching. Materials and reagents are varied systematically, so this pair needn't be a known or workable etch. Each value is the energy of its equation's right side less the left, so a large positive one is a very unfavourable step. What isn't in square brackets is a gas. Each gas is the one written molecule, though some would condense or form dimers, as those of Al and Ga do strongly. Plane-wave PAW DFT, with no zero-point terms. Learned potentials proposed the structures, r²SCAN+rVV10 converged them, and any other method is a single point on those. RPBE has no dispersion term, so can put a state that dispersion binds, as it does a large adsorbed molecule, far too high. This sort of step hasn't been checked against measurements on surfaces. With two or more ligands on the atom, one search alone can miss a far lower form. "], "members": [{"member": "amorphous ZrF₄", "note": "[surface] + pyridine → [vacancy] + ZrF₄(py). Its own record lists a doubt.", "r²SCAN+rVV10": 1.84, "HSE06-D3(BJ)": 1.67, "rev-vdW-DF2": 1.39, "ωB97M-V": 1.85}, {"member": "β-ZrF₄(-111)", "note": "[surface] + pyridine → [vacancy] + ZrF₄(py).", "r²SCAN+rVV10": 1.61, "HSE06-D3(BJ)": 1.35, "rev-vdW-DF2": 1.02, "RPBE": -0.12, "ωB97M-V": 1.62}, {"member": "β-ZrF₄(100)", "note": "[surface] + pyridine → [vacancy] + ZrF₄(py).", "r²SCAN+rVV10": 2.32, "HSE06-D3(BJ)": 2.03, "rev-vdW-DF2": 1.56, "RPBE": 0.01, "ωB97M-V": 2.37}, {"member": "β-ZrF₄(100) with one added ZrF₄ unit", "note": "[surface] + pyridine → [vacancy] + ZrF₄(py). It starts from a rebuilt surface, 0.06 eV below the prepared one in r²SCAN+rVV10, in which the Zr atom has 6 F as neighbours. HSE06-D3(BJ), rev-vdW-DF2 and above all RPBE put the prepared surface below the rebuilt one, which shifts their values wherever only one side is rebuilt.", "r²SCAN+rVV10": 0.97, "ωB97M-V": 0.99}]}]}